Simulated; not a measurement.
{"material": "P4₂/nmc ZrO₂(100) on Cmcm InPO₄(011)", "family": "junctions of semiconductors and insulators", "design": {"substrate": "InPO4", "film": "ZrO2 P4_2/nmc", "fit": 1}, "method": "One abrupt interface between two stoichiometric slabs in vacuum, at 0 K, with the film strained to the substrate. Indices are on the axes of each space group's standard setting. Each crystal was relaxed beforehand in r²SCAN+rVV10 in VASP. The learned potential PET-MAD ranked its faces and endings, and with D3 chose the arrangement, and but for magnetic metals and some other magnets set the film's thinning and inner displacements and each slab's far face, which DFT holds as they are. r²SCAN+rVV10 in our DFT code (PAW, 480 eV, dipole correction) relaxed up to 6 Å on each side of the interface, and the same atoms of each slab alone, for up to three pairs of endings. The values are those of the pair with the highest work of separation less the cost of its two cuts, which is the potential's less what the bare slabs gain in DFT. Band edges are those of the unstrained bulk crystals in HSE06, plus any spin–orbit shift from r²SCAN in VASP, lined up by the atoms' potentials in each slab's middle, and followed to the interface along any field there.", "check_against_measurements": {"summary": "The valence offsets were compared with published measurements on 103 pairs, whatever face was measured, and the conduction offsets on 40, many of them derived from measured gaps. They were 0.91 and 0.93 eV off (root mean square). Half of the valence offsets were within 0.38 eV, but 19 missed by over 1 eV, and the worst by 3.9 eV. Sorted afterwards, those with a face that is said to be made neutral by a partly filled plane, or with a warning of a field, did no better than predicting no change, and those with a gap of over 6 eV were about 1.2 eV off. The work and the dipole are unchecked. About a fifth of the library was added after this comparison: most of its magnets, ordered alloys and semimetals, every crystal of over 24 atoms, and those with Pr, Nd or a noble gas.", "properties": {"valence offset": {"bar": "missed, with a mean error in a change of 0.92 eV, against a bar of 0.35 and 1.76 for predicting no change", "least_change_taken_as_resolved": "0.95 eV"}, "conduction offset": {"bar": "missed, with a mean error in a change of 0.70 eV, against a bar of 0.35 and 1.42 for predicting no change", "least_change_taken_as_resolved": "0.95 eV"}}}, "warnings": ["Nothing tests how far the two crystals would react in time, or whether this interface could be grown. Other faces, endings or oxygen contents can give very different values."], "caution": "Some of these results are doubtful; see the notes after them.", "substrate": {"formula": "InPO4", "space_group": "Cmcm", "lattice_lengths_A": [5.329, 7.944, 6.783], "face": "(011)", "cells_in_the_ending": 1, "outer_planes_before_relaxing": "O₄, P at 0.6 Å, In₂ at 1.1 Å, P at 1.7 Å", "on_the_relaxed_bare_face": "each element's outermost atom lies at a depth of 0.0 Å for O, 0.9 Å for P and 1.4 Å for In", "hse06_gap_eV": 4.53, "r2scan_rvv10_gap_without_spin_orbit_coupling_eV": 3.34, "spin_orbit_coupling_included": true, "bare_ionisation_energy_eV": 9.26, "bare_electron_affinity_eV": 4.73}, "film": {"formula": "ZrO2", "space_group": "P4_2/nmc", "lattice_lengths_A": [3.596, 3.596, 5.201], "face": "(100)", "cells_in_the_ending": 1, "outer_planes_before_relaxing": "ZrO₂, ZrO₂ at 1.8 Å", "on_the_relaxed_bare_face": "each element's outermost atom lies at a depth of 0.0 Å for O and 0.4 Å for Zr", "note": "The lattice lengths are the unstrained crystal's, and the bare levels the strained film's.", "hse06_gap_eV": 5.69, "r2scan_rvv10_gap_without_spin_orbit_coupling_eV": 4.58, "spin_orbit_coupling_included": true, "bare_ionisation_energy_eV": 7.51, "bare_electron_affinity_eV": 1.81}, "fit": "3 cells of ZrO₂(100) on 1 of InPO₄(011), with [001] along [100], in 55.7 Å² and 183 atoms; the film is strained by +2.5% and −3.2% in the plane and +1.2% along its normal", "values": {"valence_offset_eV": 0.5, "conduction_offset_eV": 1.66, "work_of_separation_J_per_m2": 1.15, "shortest_distance_across_A": 2.03, "interface_dipole_eV": -1.26, "alignment": "staggered (type II), with the lower conduction edge in InPO₄ and the higher valence edge in ZrO₂"}, "standard_errors": {}, "definitions": {"valence_offset_eV": "The film's valence edge less the substrate's.", "conduction_offset_eV": "The film's conduction edge less the substrate's.", "work_of_separation_J_per_m2": "The energy to part the interface into two relaxed slabs, with the film still strained.", "shortest_distance_across_A": "The shortest distance between an atom of the substrate and one of the film.", "interface_dipole_eV": "How far joining raises the film's levels against the substrate's, from where a common vacuum level puts them."}, "search": ["the learned potential PET-MAD, with D3's dispersion, relaxed 32 placings, and has a work of separation of 1.16 J/m² for this one", "InPO₄ ends, before relaxing and in one cell of its face, in O₄, P at 0.6 Å, In₂ at 1.1 Å, P at 1.7 Å", "ZrO₂ ends, before relaxing and in one cell of its face, in ZrO₂, ZrO₂ at 1.8 Å"], "other_endings": [], "bonding": "shortest distance across 2.03 Å (O–In, the film's atom first); contacts within 1.17 times their covalent radii and 0.7 Å of both atoms' shortest: O–In 1.8 per nm² at 2.03 Å, Zr–O 5.4 per nm² at 2.12–2.37 Å", "structure": {"cell_A": [[5.329, 0.0, 0.0], [0.0, 10.446, 0.0], [0.0, 0.0, 51.2]], "symbols": "O O O O P In In P O O O O O O O O P In In P O O O O O O O O P In In P O O O O O O O O P In In P O O O O O O O O P In In P O O O O O O O O P In In P O O O O O O O O P In In P O O O O Zr O O Zr O O Zr O O Zr O O Zr O O Zr O O Zr O O Zr O O Zr O O Zr O O Zr O O Zr O O Zr O O Zr O O Zr O O Zr O O Zr O O Zr O O Zr O O Zr O O Zr O O Zr O O Zr O O Zr O O Zr O O Zr O O Zr O O Zr O O Zr O O Zr O O Zr O O Zr O O Zr O O", "substrate_atoms": 84, "positions_from_the_learned_potential_A": [[1.26, 1.24, 6.68], [4.07, 1.23, 6.67], [0.01, 9.51, 6.74], [5.33, 4.18, 6.52], [0.0, 0.57, 7.23], [2.67, 2.31, 7.74], [0.0, 7.88, 7.9], [0.0, 4.44, 7.96], [5.33, 0.65, 8.76], [5.32, 5.96, 8.39], [4.04, 3.84, 8.69], [1.3, 3.84, 8.69], [3.93, 8.65, 9.3], [1.4, 8.66, 9.3], [2.66, 6.53, 9.35], [2.66, 1.14, 9.46], [2.67, 7.94, 9.88], [0.0, 9.95, 10.44], [2.67, 4.65, 10.26], [2.66, 1.43, 10.94], [2.66, 8.18, 11.36], [2.66, 2.89, 11.34], [1.4, 0.75, 11.56], [3.93, 0.75, 11.56], [1.28, 5.57, 11.8], [4.05, 5.57, 11.8], [5.33, 3.45, 11.95], [0.0, 8.59, 12.02], [0.0, 4.89, 12.42], [2.66, 6.86, 12.96], [0.0, 1.64, 12.96], [0.0, 8.83, 13.51], [0.0, 5.13, 13.91], [0.0, 10.27, 13.98], [4.06, 8.14, 14.1], [1.27, 8.14, 14.1], [3.94, 2.56, 14.4], [1.39, 2.56, 14.4], [2.66, 0.43, 14.52], [2.66, 5.57, 14.6], [2.66, 1.87, 14.99], [0.0, 3.84, 15.54], [2.66, 9.06, 15.54], [2.66, 5.81, 16.09], [2.66, 2.11, 16.49], [2.66, 7.25, 16.56], [1.39, 5.12, 16.68], [3.94, 5.12, 16.68], [1.27, 9.98, 16.98], [4.06, 9.98, 16.98], [0.0, 7.86, 17.1], [0.0, 2.55, 17.18], [0.0, 9.29, 17.57], [2.66, 0.82, 18.12], [0.0, 6.04, 18.12], [0.0, 2.79, 18.67], [5.32, 9.55, 19.07], [5.32, 4.22, 19.15], [4.05, 2.09, 19.27], [1.28, 2.1, 19.27], [3.92, 6.96, 19.54], [1.38, 6.94, 19.55], [2.68, 4.8, 19.71], [2.65, 10.01, 19.8], [2.65, 6.26, 20.14], [5.29, 8.26, 20.67], [2.7, 2.99, 20.72], [2.59, 10.22, 21.3], [2.65, 6.49, 21.63], [2.65, 1.21, 21.81], [1.29, 9.58, 21.85], [3.83, 9.47, 21.91], [1.26, 3.89, 22.15], [4.03, 3.83, 22.46], [5.29, 1.73, 22.08], [0.02, 6.9, 22.2], [0.05, 3.08, 22.77], [2.54, 5.25, 23.3], [5.16, 0.01, 23.29], [5.18, 7.04, 23.7], [0.35, 2.92, 24.23], [0.21, 8.47, 24.17], [3.81, 6.59, 24.19], [0.87, 6.02, 24.34], [0.25, 9.3, 44.3], [4.42, 0.59, 44.68], [1.59, 0.6, 44.6], [2.97, 0.59, 43.06], [4.16, 9.3, 42.8], [1.55, 9.3, 42.72], [0.86, 9.3, 40.75], [5.18, 0.59, 40.79], [2.51, 0.59, 40.93], [3.57, 0.59, 39.06], [4.63, 9.3, 39.06], [1.95, 9.3, 39.06], [0.94, 9.29, 37.24], [5.21, 0.59, 37.24], [2.56, 0.59, 37.24], [3.57, 0.59, 35.42], [4.63, 9.3, 35.42], [1.95, 9.3, 35.42], [0.94, 9.29, 33.6], [5.21, 0.59, 33.6], [2.56, 0.59, 33.6], [3.57, 0.59, 31.78], [4.63, 9.3, 31.78], [1.95, 9.3, 31.78], [0.88, 9.31, 30.05], [5.17, 0.61, 30.01], [2.5, 0.62, 29.95], [3.07, 0.59, 27.97], [4.38, 9.49, 27.8], [1.72, 9.28, 28.18], [0.6, 9.2, 26.37], [5.01, 0.44, 25.27], [1.91, 0.6, 26.32], [0.25, 2.33, 44.3], [4.42, 4.08, 44.68], [1.59, 4.08, 44.6], [2.97, 4.08, 43.06], [4.16, 2.33, 42.8], [1.55, 2.34, 42.72], [0.86, 2.34, 40.75], [5.18, 4.08, 40.79], [2.51, 4.08, 40.93], [3.57, 4.08, 39.06], [4.63, 2.34, 39.06], [1.95, 2.34, 39.06], [0.94, 2.33, 37.24], [5.21, 4.07, 37.24], [2.56, 4.07, 37.24], [3.57, 4.08, 35.42], [4.63, 2.34, 35.42], [1.95, 2.34, 35.42], [0.94, 2.33, 33.6], [5.21, 4.07, 33.6], [2.56, 4.07, 33.6], [3.57, 4.08, 31.78], [4.63, 2.34, 31.78], [1.95, 2.34, 31.78], [0.92, 2.35, 30.03], [5.22, 4.05, 30.01], [2.59, 4.02, 29.95], [3.26, 4.04, 27.81], [4.38, 2.12, 27.69], [1.71, 2.42, 28.11], [0.59, 2.36, 26.26], [4.74, 4.13, 26.33], [2.0, 4.06, 26.15], [0.25, 5.82, 44.3], [4.42, 7.56, 44.68], [1.59, 7.56, 44.6], [2.97, 7.56, 43.06], [4.16, 5.82, 42.8], [1.55, 5.82, 42.72], [0.86, 5.82, 40.75], [5.18, 7.56, 40.79], [2.51, 7.56, 40.93], [3.57, 7.56, 39.06], [4.63, 5.82, 39.06], [1.95, 5.82, 39.06], [0.94, 5.81, 37.24], [5.21, 7.55, 37.24], [2.56, 7.55, 37.24], [3.57, 7.56, 35.42], [4.63, 5.82, 35.42], [1.95, 5.82, 35.42], [0.94, 5.81, 33.6], [5.21, 7.55, 33.6], [2.56, 7.55, 33.6], [3.57, 7.56, 31.78], [4.63, 5.82, 31.78], [1.95, 5.82, 31.78], [0.88, 5.82, 30.01], [5.19, 7.59, 29.97], [2.55, 7.56, 29.96], [3.28, 7.57, 27.9], [4.4, 5.77, 28.19], [1.82, 5.75, 28.16], [0.57, 5.78, 26.56], [4.8, 7.49, 26.47], [2.0, 7.6, 26.34]], "relaxed_positions_A": [[1.26, 1.24, 6.68], [4.07, 1.23, 6.67], [0.01, 9.51, 6.74], [5.33, 4.18, 6.52], [0.0, 0.57, 7.23], [2.67, 2.31, 7.74], [0.0, 7.88, 7.9], [0.0, 4.44, 7.96], [5.33, 0.65, 8.76], [5.32, 5.96, 8.39], [4.04, 3.84, 8.69], [1.3, 3.84, 8.69], [3.93, 8.65, 9.3], [1.4, 8.66, 9.3], [2.66, 6.53, 9.35], [2.66, 1.14, 9.46], [2.67, 7.94, 9.88], [0.0, 9.95, 10.44], [2.67, 4.65, 10.26], [2.66, 1.43, 10.94], [2.66, 8.18, 11.36], [2.66, 2.89, 11.34], [1.4, 0.75, 11.56], [3.93, 0.75, 11.56], [1.28, 5.57, 11.8], [4.05, 5.57, 11.8], [5.33, 3.45, 11.95], [0.0, 8.59, 12.02], [0.0, 4.89, 12.42], [2.66, 6.86, 12.96], [0.0, 1.64, 12.96], [0.0, 8.83, 13.51], [0.0, 5.13, 13.91], [0.0, 10.27, 13.98], [4.06, 8.14, 14.1], [1.27, 8.14, 14.1], [3.94, 2.56, 14.4], [1.39, 2.56, 14.4], [2.66, 0.43, 14.52], [2.66, 5.57, 14.6], [2.66, 1.87, 14.99], [0.0, 3.84, 15.54], [2.66, 9.06, 15.54], [2.66, 5.81, 16.09], [2.66, 2.11, 16.49], [2.66, 7.25, 16.56], [1.39, 5.12, 16.68], [3.94, 5.12, 16.68], [1.27, 9.98, 16.98], [4.06, 9.98, 16.98], [0.0, 7.86, 17.1], [0.0, 2.55, 17.18], [0.0, 9.29, 17.57], [2.66, 0.82, 18.12], [0.0, 6.04, 18.12], [0.0, 2.79, 18.67], [5.32, 9.54, 19.07], [5.32, 4.23, 19.14], [4.06, 2.09, 19.26], [1.28, 2.1, 19.26], [3.91, 6.94, 19.55], [1.38, 6.93, 19.56], [2.67, 4.78, 19.67], [2.65, 10.0, 19.78], [2.65, 6.22, 20.15], [5.28, 8.25, 20.67], [2.7, 3.0, 20.73], [2.59, 10.21, 21.27], [2.65, 6.4, 21.65], [2.65, 1.2, 21.78], [1.29, 9.56, 21.83], [3.83, 9.46, 21.89], [1.25, 3.88, 22.13], [4.02, 3.81, 22.43], [5.29, 1.71, 22.04], [0.01, 6.88, 22.17], [0.05, 3.07, 22.73], [2.54, 5.18, 23.38], [5.16, 0.01, 23.27], [5.17, 7.03, 23.67], [0.33, 2.91, 24.19], [0.2, 8.47, 24.13], [3.79, 6.6, 24.16], [0.85, 6.02, 24.32], [0.27, 9.31, 44.26], [4.44, 0.6, 44.65], [1.61, 0.61, 44.57], [2.99, 0.6, 43.03], [4.19, 9.31, 42.77], [1.57, 9.31, 42.69], [0.88, 9.31, 40.71], [5.2, 0.61, 40.75], [2.54, 0.61, 40.89], [3.59, 0.6, 39.02], [4.65, 9.31, 39.02], [1.97, 9.31, 39.02], [0.96, 9.31, 37.2], [5.23, 0.6, 37.2], [2.58, 0.6, 37.2], [3.59, 0.6, 35.38], [4.65, 9.31, 35.38], [1.97, 9.31, 35.38], [0.96, 9.31, 33.56], [5.23, 0.6, 33.56], [2.58, 0.6, 33.56], [3.59, 0.6, 31.74], [4.65, 9.31, 31.74], [1.97, 9.31, 31.74], [0.89, 9.33, 30.02], [5.18, 0.62, 29.95], [2.51, 0.63, 29.91], [3.08, 0.61, 27.93], [4.39, 9.5, 27.78], [1.73, 9.31, 28.13], [0.61, 9.21, 26.35], [5.02, 0.44, 25.25], [1.94, 0.61, 26.27], [0.27, 2.35, 44.26], [4.44, 4.09, 44.65], [1.61, 4.09, 44.57], [2.99, 4.09, 43.03], [4.19, 2.35, 42.77], [1.57, 2.35, 42.69], [0.88, 2.35, 40.71], [5.2, 4.09, 40.75], [2.54, 4.09, 40.89], [3.59, 4.09, 39.02], [4.65, 2.35, 39.02], [1.97, 2.35, 39.02], [0.96, 2.34, 37.2], [5.23, 4.08, 37.2], [2.58, 4.08, 37.2], [3.59, 4.09, 35.38], [4.65, 2.35, 35.38], [1.97, 2.35, 35.38], [0.96, 2.34, 33.56], [5.23, 4.08, 33.56], [2.58, 4.08, 33.56], [3.59, 4.09, 31.74], [4.65, 2.35, 31.74], [1.97, 2.35, 31.74], [0.94, 2.36, 30.0], [5.24, 4.06, 29.94], [2.61, 4.02, 29.9], [3.28, 4.05, 27.78], [4.41, 2.12, 27.64], [1.73, 2.44, 28.04], [0.61, 2.36, 26.22], [4.78, 4.14, 26.31], [2.05, 4.1, 26.06], [0.27, 5.83, 44.26], [4.44, 7.57, 44.65], [1.61, 7.57, 44.57], [2.99, 7.57, 43.03], [4.19, 5.83, 42.77], [1.57, 5.83, 42.69], [0.88, 5.83, 40.71], [5.2, 7.57, 40.75], [2.54, 7.57, 40.89], [3.59, 7.57, 39.02], [4.65, 5.83, 39.02], [1.97, 5.83, 39.02], [0.96, 5.82, 37.2], [5.23, 7.56, 37.2], [2.58, 7.56, 37.2], [3.59, 7.57, 35.38], [4.65, 5.83, 35.38], [1.97, 5.83, 35.38], [0.96, 5.82, 33.56], [5.23, 7.56, 33.56], [2.58, 7.56, 33.56], [3.59, 7.57, 31.74], [4.65, 5.83, 31.74], [1.97, 5.83, 31.74], [0.89, 5.83, 29.98], [5.2, 7.6, 29.91], [2.56, 7.58, 29.91], [3.29, 7.59, 27.88], [4.43, 5.79, 28.16], [1.84, 5.75, 28.12], [0.58, 5.8, 26.54], [4.8, 7.5, 26.43], [2.01, 7.61, 26.31]], "largest_force_eV_per_A": 0.034}, "notes_on_the_results": {"warnings": ["Alone, the slab of InPO₄ has rearranged, moving an atom of O by 1.5 Å. Its bare levels are that slab's, and the work is measured against it."]}, "run_times": ["structure search with the learned potential PET-MAD and D3 (183 atoms): 476 s on 16 vCPUs (Intel Xeon).", "r²SCAN+rVV10 potentials and edges of a bulk crystal in our DFT code, 2 runs (6 to 12 atoms): 4 to 8 s each on 16 vCPUs (AMD EPYC).", "HSE06 band edges of a bulk crystal in our DFT code, 2 runs (6 to 12 atoms): 6 to 18 s each on 16 vCPUs (AMD EPYC).", "r²SCAN+rVV10 relaxation of a slab in our DFT code, 3 runs (84 to 183 atoms): 88 to 669 s each on 16 vCPUs (AMD EPYC).", "r²SCAN+rVV10 single point of a slab in our DFT code, 3 runs (84 to 183 atoms): 33 to 145 s each on 16 vCPUs (AMD EPYC)."]}